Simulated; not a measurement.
{"formula": "Fr2AgCmCl6", "space_group": "Fm-3m", "property": "magnetic ground state among collinear orders", "method": {"name": "r²SCAN+rVV10", "program": "dft", "known_error": "On compounds of Ce, Yb and the actinides in our tests, it told rightly whether a magnet has a net moment or is an antiferromagnet in 29 of 41, and gave moments to 30 of 43 that have no magnetic order."}, "notes": ["The moments are spins alone, and a site's is that within a sphere whose radius is about 0.4 of its atom's shortest bond.", "The values with spin–orbit coupling rest on a further run, with no atom moved and the spins started along c. All the others leave it out.", "Nearly all the compounds of Cm and Fr from which the hull is built are copies of like elements' compounds, so a missing competing phase is likelier than usual.", "The gap of a halide in r²SCAN+rVV10 is typically 25 to 35% too narrow, by our tests.", "With spin–orbit coupling a gap in r²SCAN+rVV10 is usually too narrow, so it needn't be nearer the real one than the gap without."], "caution": "Some of these results are doubtful; see the notes after them.", "structure": {"cell": {"a": 10.779}, "sites": [["Fr", "8c", 0.25, 0.25, 0.25], ["Ag", "4a", 0, 0, 0], ["Cm", "4b", 0.5, 0.5, 0.5], ["Cl", "24e", 0.2509, 0, 0]], "relaxed_in": "r²SCAN+rVV10", "starting_structure": "a guess, made by putting other elements into another crystal's structure, with its cell estimated from like compounds, by learned potentials and a fit to DFT's volumes"}, "values": {"magnetic_order": "ferromagnetic", "kind_of_order_is_decided_in_this_method": false, "net_moment_μB_per_formula_unit": 7.0, "magnetisation_T": 0.26, "site_moments_μB": {"Cm": 6.65}, "with_spin_orbit": {"sizes_of_spin_moments_μB": {"Cm": 6.47}, "net_spin_moment_μB_per_formula_unit": 6.83}, "without_it_on_the_same_k_points": {"sizes_of_spin_moments_μB": {"Cm": 6.65}, "net_spin_moment_μB_per_formula_unit": 7.0}, "list_of_orders": [{"order": "spins opposed in 2/3 of the Cm–Cm pairs at 7.62 Å", "energy_meV_per_magnetic_atom": -0.3}, {"order": "spins opposed in half of the Cm–Cm pairs at 7.62 Å", "energy_meV_per_magnetic_atom": -0.3}, {"order": "parallel spins", "energy_meV_per_magnetic_atom": 0}]}, "ground_state": {"method": "r²SCAN+rVV10", "program": "dft", "energy_above_hull_meV_per_atom": 0}, "notes_on_the_results": {"notes": ["By their coarse meshes of k-points, the list's energies can be several meV off.", "The magnetic order is undecided, since the lowest states are too close to rank with confidence. One of them has opposed spins and no net moment, and the values are for another. The spins lie 7.6 Å or more apart and hardly couple, so they would be paramagnetic at all but the lowest temperatures.", "No state is clearly lower than this one, of those found from three collinear starts. The list's distances and energies, per Cm, are from rougher runs with fewer k-points, on the structure relaxed from parallel spins. With the full k-points, and relaxed only where that promised a gain, the best other state lies 0.3 meV per Cm lower. That is so slight that parallel spins are shown by convention. In the rougher runs, an opposed order at −0.3 meV per Cm has a gap in r²SCAN+rVV10 that is 0.11 eV wider than parallel spins'."]}}